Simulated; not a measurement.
{"formula": "Ti2VAl", "space_group": "Cmcm", "property": "magnetic ordering temperature, exchange couplings and magnons", "method": {"name": "r²SCAN linear response, with a classical Monte Carlo", "program": "The DFT code and UppASD 6.0.2"}, "notes": ["The spins are turned slightly, with all the electrons free to relax, and the energy is mapped on E = −Σ J e·e over pairs of unit vectors, so a positive J favours parallel spins.", "The Curie–Weiss temperature is much rougher than an ordering temperature, and can have the wrong sign where couplings compete.", "A coupling's neighbours are the number of such pairs that an atom of its first site has, on average.", "The remaining notes are on the crystal's structure and ground state.", "r²SCAN can give a metal moments that are too large, or that the real one lacks, and can choose the wrong order."], "structure": {"cell": {"a": 6.139, "b": 9.247, "c": 4.529}, "sites": [["Ti", "8g", 0.2454, 0.1064, 0.25], ["V", "4c", 0, 0.3633, 0.25], ["Al", "4c", 0, 0.8469, 0.25]], "relaxed_in": "r²SCAN", "starting_structure": "a guess, made by putting other elements into another crystal's structure, and relaxing or resizing it with learned potentials"}, "values": {"curie_temperature_K": 638, "mean_field_temperature_K": 763, "curie_weiss_temperature_K": 763, "model_keeps_the_order": true, "magnon_bandwidth_meV": 299, "spin_wave_stiffness_meV_Å2": 1080, "exchange_stiffness_pJ_per_m": 13, "mean_spins_with_what_they_induce_μB": {"V": 1.88}, "chief_couplings": [{"pair": "V–V", "distance_Å": 3.39, "neighbours": 2, "J_meV": -12.6}, {"pair": "V–V", "distance_Å": 4.35, "neighbours": 4, "J_meV": 15.7}, {"pair": "V–V", "distance_Å": 4.53, "neighbours": 2, "J_meV": 25.5}, {"pair": "V–V", "distance_Å": 5.55, "neighbours": 4, "J_meV": 9.6}, {"pair": "V–V", "distance_Å": 7.09, "neighbours": 2, "J_meV": 5.2}, {"pair": "V–V", "distance_Å": 7.16, "neighbours": 8, "J_meV": 2.1}, {"pair": "V–V", "distance_Å": 7.74, "neighbours": 4, "J_meV": 3.4}]}, "ground_state": {"method": "r²SCAN", "program": "dft", "energy_above_hull_meV_per_atom": 3, "magnetic_order": "ferromagnetic"}, "notes_on_the_results": {"notes": ["In this calculation it is a metal.", "All of one atom's couplings add up to: V +197 meV. The model fades them out between 12 and 24 Å, and each sum is of the faded ones, though the chief couplings are given whole.", "In the model this order is stable against every small turn, so no spiral, canting or other order lies lower.", "The magnons are from linear spin-wave theory without anisotropy. Their stiffness is the geometric mean of three principal values that run from 950 to 1400 meV Å². The higher magnons would be broadened by the electrons' spin flips.", "The response is on a k-mesh of 756 points, with a smearing of 0.1 eV.", "A metal's distant couplings converge slowly. In our test on 142 metals of up to 16 atoms, by the force theorem, a k-mesh 1.5 times as fine, with the couplings faded out by 36 Å, changed the mean-field temperature by a median 1%. It changed those stiffnesses and magnon speeds that we would give as values by a median 3%, and one in ten by over 14%, and it reversed the order's stability against small turns in 9 of the metals."]}, "run_times": {"this_property": ["r²SCAN single point (8 atoms, 120 k-points, spin-polarised, light settings): 10 s on 4 vCPUs (Intel Xeon).", "r²SCAN single point with exchange couplings (8 atoms, 756 k-points, spin-polarised): 9.7 min on 8 vCPUs (Intel Xeon).", "UppASD, classical Heisenberg Monte Carlo temperature scan with the model's ground state and spin waves (2 spins and 912 couplings per cell, supercells of some thousands of spins): 6.4 min on 2 vCPUs (AMD EPYC).", "Together these used 91 vCPU-minutes."]}}